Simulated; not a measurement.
{"formula": "TlAu(IO3)4", "space_group": "C2", "property": "Bader charges", "method": {"name": "r²SCAN, with Bader's analysis of the density", "program": "our DFT code", "known_error": "In our tests on over 100 crystals, our DFT code's and VASP's mean charges of an element differed by 0.01 e in the median, and by about 0.3 e at most, in perchlorates, where our DFT code's match a calculation with all the electrons."}, "notes": ["Sites are numbered by element in the order of the structure's list, and are given only where an element's atoms differ by 0.05 e or more.", "A Bader charge is not an oxidation state: in a salt it's usually smaller, and in an alloy it also counts how the atoms share the space.", "Our own script averages the atoms' charges, and gives any maximum of the density on a bond between two like atoms of a non-metal or metalloid to those atoms.", "The values leave out spin–orbit coupling.", "The remaining notes are on the crystal's structure and ground state.", "In our tests on compounds of Rh, Ir, Pd, Pt or Au with oxygen or a halogen, the gap in r²SCAN was typically 30 to 50% narrower than HSE06's, which may itself be too wide."], "values": {"mean_charges_e": {"Tl": 0.86, "Au": 1.27, "I": 2.68, "O": -1.07}, "charges_of_unlike_sites_e": {"O1": -1.11, "O2": -0.99, "O3": -0.99, "O4": -1.1, "O5": -1.11, "O6": -1.12}, "mean_basin_volumes_Å3": {"Tl": 28.6, "Au": 19.2, "I": 16.9, "O": 15.4}}, "structure": {"cell": {"a": 13.696, "b": 5.499, "c": 8.434, "beta": 109.26}, "sites": [["Tl", "2a", 0, -0.0046, 0], ["Au", "2b", 0, 0.1844, 0.5], ["I", "4c", 0.1525, 0.4906, 0.3427], ["I", "4c", 0.1794, 0.4434, 0.8323], ["O", "4c", 0.0271, 0.5733, 0.2014], ["O", "4c", 0.1028, 0.1651, 0.7291], ["O", "4c", 0.1159, 0.1808, 0.406], ["O", "4c", 0.153, 0.6536, 0.5283], ["O", "4c", 0.201, 0.8526, 0.1956], ["O", "4c", 0.2007, 0.3199, 0.0394]], "relaxed_in": "r²SCAN", "starting_structure": "a guess, made by putting other elements into another crystal's structure, and relaxing or resizing it with learned potentials"}, "ground_state": {"method": "r²SCAN", "program": "our DFT code", "energy_above_hull_meV_per_atom": 0, "magnetic_order": "none"}, "run_times": {"this_property": ["Our DFT code, r²SCAN single point with Bader charges (18 atoms, 135 k-points): 27 s on 16 vCPUs (Intel Xeon)."]}}